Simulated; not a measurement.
{"series": "Reactions at a model of a hydride (silica, as SiH(OSiH3)3), at its Si–H: addition", "what_changes": "the molecule", "about": "These values are gathered from the members' own records, and the series may have further members that aren't given here. A pair of members is compared in the methods that have both. The methods disagree on it if two put it in opposite orders, each by more than any stated margin, and it's otherwise too close to tell if one is within that margin. Signs are counted likewise. A percentage is null where the mean size is within the margin. Agreement between methods doesn't show that they're right.", "quantities": [{"quantity": "the reaction's enthalpy at 298 K, in kJ/mol", "methods_and_checks": ["Single points in def2-TZVPD in PySCF, on ωB97X-D3(BJ) structures (or in a few cases ωB97X-V's) that the learned potential OrbMol-v2 proposed, with harmonic thermal terms. Each is one reaction of free molecules in the gas, which was listed by rule, and the pair may react faster in another way. Against measurements on small molecules, ωB97M-V missed three of our five marks. Its reaction enthalpies are off by 7 kJ/mol on average (8%) in 27 cases with no transition metal, which passed, and by 20 (24%) in 14 with one, which missed. Its 16 rates of abstraction are off threefold on average, which passed. Its 12 other rates are off twentyfold, and their changes between like cases by 106%, which missed. The worst are its only two of transition metals: Ti(NMe2)4 with NH3 is ten million times too slow, for no known reason, and Fe(CO)4 with H2, which changes spin, 20,000 times too fast. Its 20 activation energies are off by 7 kJ/mol (42%), which missed. In that order CCSD(T), which lacks that Ti case, is off by 6%, 16%, elevenfold, eightfold and 21%. Four more cases have no calculated rate. Nearly all the rates are of silanes and germanes, and none is of Mo, W, Ru, Rh or Ir, nor of an exchange between centres, a silylation, an addition to an oxo or a transfer of O. The second reactant is a small molecule that stands for one site of a surface, and its other groups only cap the bonds that would go on into the solid. It's free in the gas, so it lacks the solid's stiffness, crowding and neighbouring sites, and a cap that bends round and binds can set a value or a trend. Each molecule is taken as a monomer, though some dimerise, as many of Al's do. No site's model was checked against a measurement on a surface. So a small difference between two sites may be chance."], "members": [{"member": "MoO2Br2 + SiH(OSiH3)3 → MoH(O)(OSi(OSiH3)3)Br2", "ωB97M-V": -97.2, "PW6B95-D3(BJ)": -97.3, "PBE0-D3(BJ)": -91.5, "r²SCAN-D4": -79.1}, {"member": "MoOCl4 + SiH(OSiH3)3 → MoH(OSi(OSiH3)3)Cl4", "note": "Its own record has doubts.", "ωB97M-V": -46.0, "PW6B95-D3(BJ)": -47.9, "PBE0-D3(BJ)": -44.3, "r²SCAN-D4": -33.0}, {"member": "MoOF4 + SiH(OSiH3)3 → MoH(OSi(OSiH3)3)F4", "ωB97M-V": -0.7, "PW6B95-D3(BJ)": -4.9, "PBE0-D3(BJ)": 2.9, "r²SCAN-D4": -1.4}, {"member": "RuO4 + SiH(OSiH3)3 → RuH(O)3(OSi(OSiH3)3)", "note": "Its own record has doubts.", "ωB97M-V": -61.2, "PW6B95-D3(BJ)": -50.4, "PBE0-D3(BJ)": -48.5, "r²SCAN-D4": -37.5}], "agreement": {"margin": 4.0, "all methods": {"on_each_member's_sign": {"agree": 3, "disagree": 0, "too_close_to_tell": 1}, "on_each_pair's_order": {"agree": 5, "disagree": 0, "too_close_to_tell": 1}}, "PW6B95-D3(BJ) against ωB97M-V": {"on_each_member's_sign": {"agree": 3, "disagree": 0, "too_close_to_tell": 1}, "on_each_pair's_order": {"agree": 5, "disagree": 0, "too_close_to_tell": 1}, "mean_difference": 1.15, "mean_absolute_difference_as_percent_of_the_mean_size": 8.3, "mean_absolute_difference_in_changes_between_members_as_percent_of_their_mean_size": 15.4}, "PBE0-D3(BJ) against ωB97M-V": {"on_each_member's_sign": {"agree": 3, "disagree": 0, "too_close_to_tell": 1}, "on_each_pair's_order": {"agree": 6, "disagree": 0}, "mean_difference": 5.93, "mean_absolute_difference_as_percent_of_the_mean_size": 11.6, "mean_absolute_difference_in_changes_between_members_as_percent_of_their_mean_size": 11.5}, "r²SCAN-D4 against ωB97M-V": {"on_each_member's_sign": {"agree": 3, "disagree": 0, "too_close_to_tell": 1}, "on_each_pair's_order": {"agree": 6, "disagree": 0}, "mean_difference": 13.5, "mean_absolute_difference_as_percent_of_the_mean_size": 27.1, "mean_absolute_difference_in_changes_between_members_as_percent_of_their_mean_size": 25.7}}}, {"quantity": "the enthalpy of the fastest path's highest saddle over the free reactants at 298 K, in kJ/mol", "methods_and_checks": ["Single points in def2-TZVPD in PySCF, on ωB97X-D3(BJ) structures (or in a few cases ωB97X-V's) that the learned potential OrbMol-v2 proposed, with harmonic thermal terms. Each is one reaction of free molecules in the gas, which was listed by rule, and the pair may react faster in another way. Against measurements on small molecules, ωB97M-V missed three of our five marks. Its reaction enthalpies are off by 7 kJ/mol on average (8%) in 27 cases with no transition metal, which passed, and by 20 (24%) in 14 with one, which missed. Its 16 rates of abstraction are off threefold on average, which passed. Its 12 other rates are off twentyfold, and their changes between like cases by 106%, which missed. The worst are its only two of transition metals: Ti(NMe2)4 with NH3 is ten million times too slow, for no known reason, and Fe(CO)4 with H2, which changes spin, 20,000 times too fast. Its 20 activation energies are off by 7 kJ/mol (42%), which missed. In that order CCSD(T), which lacks that Ti case, is off by 6%, 16%, elevenfold, eightfold and 21%. Four more cases have no calculated rate. Nearly all the rates are of silanes and germanes, and none is of Mo, W, Ru, Rh or Ir, nor of an exchange between centres, a silylation, an addition to an oxo or a transfer of O. The second reactant is a small molecule that stands for one site of a surface, and its other groups only cap the bonds that would go on into the solid. It's free in the gas, so it lacks the solid's stiffness, crowding and neighbouring sites, and a cap that bends round and binds can set a value or a trend. Each molecule is taken as a monomer, though some dimerise, as many of Al's do. No site's model was checked against a measurement on a surface. So a small difference between two sites may be chance."], "members": [{"member": "MoO2Br2 + SiH(OSiH3)3 → MoH(O)(OSi(OSiH3)3)Br2", "ωB97M-V": 64.8, "PW6B95-D3(BJ)": 53.1, "PBE0-D3(BJ)": 51.8, "r²SCAN-D4": 56.5}, {"member": "MoOCl4 + SiH(OSiH3)3 → MoH(OSi(OSiH3)3)Cl4", "note": "Its own record has doubts.", "ωB97M-V": 83.0, "PW6B95-D3(BJ)": 77.2, "PBE0-D3(BJ)": 81.1, "r²SCAN-D4": 86.4}, {"member": "MoOF4 + SiH(OSiH3)3 → MoH(OSi(OSiH3)3)F4", "ωB97M-V": 119.0, "PW6B95-D3(BJ)": 110.5, "PBE0-D3(BJ)": 111.6, "r²SCAN-D4": 101.3}, {"member": "RuO4 + SiH(OSiH3)3 → RuH(O)3(OSi(OSiH3)3)", "note": "Its own record has doubts.", "ωB97M-V": 129.3, "PW6B95-D3(BJ)": 117.8, "PBE0-D3(BJ)": 116.4, "r²SCAN-D4": 108.5}], "agreement": {"margin": 4.0, "all methods": {"on_each_member's_sign": {"agree": 4, "disagree": 0}, "on_each_pair's_order": {"agree": 6, "disagree": 0}}, "PW6B95-D3(BJ) against ωB97M-V": {"on_each_member's_sign": {"agree": 4, "disagree": 0}, "on_each_pair's_order": {"agree": 6, "disagree": 0}, "mean_difference": -9.38, "mean_absolute_difference_as_percent_of_the_mean_size": 9.5, "mean_absolute_difference_in_changes_between_members_as_percent_of_their_mean_size": 9.0}, "PBE0-D3(BJ) against ωB97M-V": {"on_each_member's_sign": {"agree": 4, "disagree": 0}, "on_each_pair's_order": {"agree": 6, "disagree": 0}, "mean_difference": -8.8, "mean_absolute_difference_as_percent_of_the_mean_size": 8.9, "mean_absolute_difference_in_changes_between_members_as_percent_of_their_mean_size": 16.9}, "r²SCAN-D4 against ωB97M-V": {"on_each_member's_sign": {"agree": 4, "disagree": 0}, "on_each_pair's_order": {"agree": 6, "disagree": 0}, "mean_difference": -10.9, "mean_absolute_difference_as_percent_of_the_mean_size": 12.7, "mean_absolute_difference_in_changes_between_members_as_percent_of_their_mean_size": 35.7}}}]}